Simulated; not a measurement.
{"material": "R-3m Pt₃Te₄(0001) on P6₃mc InN(10-10)", "family": "metals on semiconductors and insulators", "design": {"substrate": "InN", "film": "Pt3Te4", "fit": 1}, "method": "One abrupt interface between two stoichiometric slabs in vacuum, at 0 K, with the film strained to the substrate. Indices are on the axes of each space group's standard setting. Each crystal was relaxed beforehand in r²SCAN+rVV10 in VASP. The learned potential PET-MAD ranked its faces and endings, and with D3 chose the arrangement, and but for magnetic metals and some other magnets set the film's thinning and inner displacements and each slab's far face, which DFT holds as they are. r²SCAN+rVV10 in our DFT code (PAW, 480 eV, dipole correction) relaxed up to 6 Å on each side of the interface, and the same atoms of each slab alone, for up to three pairs of endings. The values are those of the pair with the highest work of separation less the cost of its two cuts, which is the potential's less what the bare slabs gain in DFT. Band edges are those of the unstrained bulk crystals in HSE06, plus any spin–orbit shift from r²SCAN in VASP, lined up by the atoms' potentials in each slab's middle, and followed to the interface along any field there.", "check_against_measurements": {"summary": "The barriers were compared with published measurements on 249 pairs, whatever face was measured and with a pair's two barriers related by its measured gap, and were 0.45 eV off for electrons and 0.53 for holes (root mean square), with the largest misses on wide gaps. Their differences between two substrates under one metal beat predicting none, though for electrons only narrowly without the gaps of over 5 eV, but those between two metals on one substrate didn't: they were 0.44 eV off against 0.38, though 70% of those measured at 0.2 eV or more had the right sign. The works were compared with those of 62 pairs, mostly from liquid drops on ceramics or glass and then raised by 28% (the median by which the solid metals' calculated surface energies exceed their liquids' measured surface tensions), and were 0.76 J/m² too high on average, most of all on nitrides, SiC and diamond, and their differences were worse than predicting none (1.04 against 0.54 J/m²). The dipole is unchecked. Where two metals' barriers were calculated to differ by 0.65 eV or more, the measured difference was typically a third of that, so a ranking of metals is the calculation's, and may not hold in real contacts. The 25 electron barriers that were calculated at 0.6 eV or less, with 1.5 eV or more for holes, were 0.5 eV too low on average. About a fifth of the library was added after this comparison: most of its magnets, ordered alloys and semimetals, every crystal of over 24 atoms, and those with Pr, Nd or a noble gas. Eleven electron barriers with those metals, seven of them Cr's, were then 0.77 eV off, or 0.43 without Cr on BN, which was 2.2 eV too low. Three more were stopped unfinished.", "properties": {"electron barrier": {"bar": "missed, with an error in a change of substrate of 0.63 eV, against a bar of 0.40 and 1.31 for predicting no change", "least_change_taken_as_resolved": "0.65 eV"}, "hole barrier": {"bar": "missed, with an error in a change of substrate of 0.80 eV, against a bar of 0.40 and 1.71 for predicting no change", "least_change_taken_as_resolved": "0.8 eV"}}, "failed": {"a barrier's change between two metals on one substrate": "an error of 0.44 eV, against a bar of 0.40 and 0.38 for predicting no change", "work of separation": "an error in a change of 1.04 J/m², against a bar of 0.45 and 0.54 for predicting no change"}}, "known_limit": "Against measurements of liquid metals on crystals with a gap, this method's works of separation did worse than predicting no change. They are those of ideal, clean faces, and can be many times the measured ones, above all on diamond, SiC and nitrides.", "warnings": ["Nothing tests how far the two crystals would react in time, or whether this interface could be grown. Other faces, endings or oxygen contents can give very different values."], "caution": "Some of these results are doubtful; see the notes after them.", "substrate": {"formula": "InN", "space_group": "P6_3mc", "lattice_lengths_A": [3.54, 3.54, 5.723], "face": "(10-10)", "cells_in_the_ending": 1, "outer_planes_before_relaxing": "InN, InN at 1.0 Å", "on_the_relaxed_bare_face": "each element's outermost atom lies at a depth of 0.0 Å for N and 0.3 Å for In", "hse06_gap_eV": 0.68, "r2scan_rvv10_gap_without_spin_orbit_coupling_eV": 0.04, "spin_orbit_coupling_included": true, "bare_ionisation_energy_eV": 5.89, "bare_electron_affinity_eV": 5.21}, "film": {"formula": "Pt3Te4", "space_group": "R-3m", "lattice_lengths_A": [3.997, 3.997, 36.232], "face": "(0001)", "cells_in_the_ending": 1, "outer_planes_before_relaxing": "Te, Pt at 1.2 Å, Pt at 2.7 Å", "on_the_relaxed_bare_face": "each element's outermost atom lies at a depth of 0.0 Å for Te and 1.2 Å for Pt", "note": "The lattice lengths are the unstrained crystal's, and the bare levels the strained film's.", "bare_work_function_eV": 4.73}, "fit": "3 cells of Pt₃Te₄(0001) on 2 of InN(10-10), with [1-100] along [1-21-3], in 40.5 Å² and 85 atoms; the film is strained by +2.3% and −4.5% in the plane and +2.4% along its normal", "values": {"electron_barrier_eV": -0.65, "hole_barrier_eV": 1.33, "work_of_separation_J_per_m2": 0.87, "shortest_distance_across_A": 2.23, "interface_dipole_eV": 0.17}, "standard_errors": {"electron_barrier_eV": 0.65, "hole_barrier_eV": 0.65, "interface_dipole_eV": 0.65}, "definitions": {"electron_barrier_eV": "The substrate's conduction edge less the Fermi level.", "hole_barrier_eV": "The Fermi level less the substrate's valence edge.", "work_of_separation_J_per_m2": "The energy to part the interface into two relaxed slabs, with the film still strained.", "shortest_distance_across_A": "The shortest distance between an atom of the substrate and one of the film.", "interface_dipole_eV": "How far joining raises the film's levels against the substrate's, from where a common vacuum level puts them.", "standard_errors": "Rough allowances for tied endings, a field in a slab, charge in r²SCAN's bands or a semimetal's gap on the k-mesh. They aren't statistical, and leave out the method's own error."}, "search": ["the learned potential PET-MAD, with D3's dispersion, relaxed 32 placings of 2 pairs of endings, and has a work of separation of 0.82 J/m² for this one", "InN ends, before relaxing and in one cell of its face, in InN, InN at 1.0 Å", "Pt₃Te₄ ends, before relaxing and in one cell of its face, in Te, Pt at 1.2 Å, Pt at 2.7 Å"], "other_endings": ["in the same DFT with Pt₃Te₄ ending in Te, Pt at 1.4 Å, Te at 2.8 Å, which ranks 0.19 J/m² behind: electron barrier −0.52 eV, hole barrier 1.21 eV, dipole −0.06 eV and work of separation 0.67 J/m², with a bare work function of 4.62 eV for Pt₃Te₄ and Te–N nearest across (its joined cell's furthest atom, of In, moved 0.25 Å; less sure, for charge in r²SCAN's own bands and a negative barrier)"], "bonding": "shortest distance across 2.23 Å (Te–N, the film's atom first); contacts within 1.17 times their covalent radii and 0.7 Å of both atoms' shortest: Te–N 2.5 per nm² at 2.23 Å, Te–In 4.9 per nm² at 2.83–2.90 Å", "structure": {"cell_A": [[3.54, 5.723, 0.0], [-3.54, 5.723, 0.0], [0.0, 0.0, 48.0]], "symbols": "In N In N In N In N In N In N In N In N In N In N In N In N In N In N In N In N In N In N In N In N In N In N In N In N In N In N In N In N In N In N In N In N Te Pt Te Te Pt Pt Te Te Pt Te Te Pt Pt Te Te Pt Te Te Pt Pt Te", "substrate_atoms": 64, "positions_from_the_learned_potential_A": [[-1.77, 5.55, 7.03], [1.77, 3.54, 6.75], [-0.0, 2.88, 7.68], [-0.0, 0.72, 7.76], [-0.0, 5.71, 9.86], [-0.0, 9.28, 9.79], [1.77, 2.89, 10.81], [-1.77, 6.44, 10.82], [-1.77, 5.73, 12.87], [1.77, 3.57, 12.87], [0.0, 2.87, 13.89], [0.0, 0.7, 13.89], [-0.0, 5.73, 15.93], [-0.0, 9.29, 15.93], [1.77, 2.87, 16.95], [-1.77, 6.43, 16.95], [-1.77, 5.73, 19.0], [1.77, 3.57, 19.0], [0.0, 2.87, 20.02], [0.0, 0.7, 20.02], [-0.0, 5.73, 22.06], [-0.0, 9.29, 22.06], [1.77, 2.87, 23.09], [-1.77, 6.43, 23.09], [-1.77, 5.76, 25.14], [1.77, 3.56, 25.13], [-0.01, 2.86, 26.09], [-0.03, 0.7, 26.18], [0.02, 5.72, 28.22], [-0.02, 9.29, 28.16], [-1.76, 8.4, 28.99], [-1.76, 6.32, 29.13], [1.77, 5.55, 7.03], [-1.77, 3.54, 6.75], [-0.0, 8.6, 7.68], [-0.0, 6.45, 7.76], [-0.0, 11.44, 9.86], [-0.0, 3.56, 9.79], [-1.77, 2.89, 10.81], [1.77, 6.44, 10.82], [1.77, 5.73, 12.87], [-1.77, 3.57, 12.87], [0.0, 8.6, 13.89], [0.0, 6.43, 13.89], [-0.0, 0.01, 15.93], [-0.0, 3.57, 15.93], [-1.77, 2.87, 16.95], [1.77, 6.43, 16.95], [1.77, 5.73, 19.0], [-1.77, 3.57, 19.0], [0.0, 8.6, 20.02], [0.0, 6.43, 20.02], [-0.0, 0.01, 22.06], [-0.0, 3.57, 22.06], [-1.77, 2.87, 23.09], [1.77, 6.43, 23.09], [1.77, 5.73, 25.11], [-1.77, 3.59, 25.13], [0.01, 8.58, 26.09], [0.03, 6.42, 26.17], [3.53, 5.73, 28.25], [0.03, 3.56, 28.16], [-1.77, 2.95, 29.11], [1.76, 6.5, 29.37], [1.25, 6.29, 41.25], [-1.05, 6.3, 39.82], [0.19, 4.39, 38.4], [1.46, 6.29, 35.6], [-0.86, 6.3, 34.4], [0.45, 8.18, 32.91], [1.67, 6.28, 31.6], [1.25, 2.48, 41.25], [-1.05, 2.48, 39.82], [0.19, 0.57, 38.4], [1.46, 2.49, 35.69], [-0.81, 2.47, 34.38], [0.37, 4.41, 32.92], [-1.87, 8.25, 31.8], [-2.29, 4.39, 41.25], [2.49, 4.39, 39.82], [0.19, 8.2, 38.4], [-2.09, 4.37, 35.63], [-0.83, 10.1, 34.36], [-3.14, 6.28, 32.87], [-1.86, 4.35, 31.63]], "relaxed_positions_A": [[-1.77, 5.55, 7.03], [1.77, 3.54, 6.75], [0.0, 2.88, 7.68], [-0.0, 0.72, 7.76], [-0.0, 5.71, 9.86], [-0.0, 9.28, 9.79], [1.77, 2.89, 10.81], [-1.77, 6.44, 10.82], [-1.77, 5.73, 12.87], [1.77, 3.57, 12.87], [0.0, 2.87, 13.89], [0.0, 0.7, 13.89], [0.0, 5.73, 15.93], [0.0, 9.29, 15.93], [1.77, 2.87, 16.95], [-1.77, 6.43, 16.95], [-1.77, 5.73, 19.0], [1.77, 3.57, 19.0], [0.0, 2.87, 20.02], [0.0, 0.7, 20.02], [0.0, 5.73, 22.06], [0.0, 9.29, 22.06], [1.77, 2.87, 23.09], [-1.77, 6.43, 23.09], [-1.76, 5.75, 25.15], [1.78, 3.55, 25.13], [0.0, 2.85, 26.11], [-0.02, 0.69, 26.18], [0.04, 5.72, 28.22], [-0.01, 9.29, 28.17], [-1.75, 8.41, 29.03], [-1.74, 6.32, 29.12], [1.77, 5.55, 7.03], [-1.77, 3.54, 6.75], [0.0, 8.6, 7.68], [-0.0, 6.45, 7.76], [-0.0, 11.44, 9.86], [-0.0, 3.56, 9.79], [-1.77, 2.89, 10.81], [1.77, 6.44, 10.82], [1.77, 5.73, 12.87], [-1.77, 3.57, 12.87], [0.0, 8.6, 13.89], [0.0, 6.43, 13.89], [0.0, 0.01, 15.93], [0.0, 3.57, 15.93], [-1.77, 2.87, 16.95], [1.77, 6.43, 16.95], [1.77, 5.73, 19.0], [-1.77, 3.57, 19.0], [0.0, 8.6, 20.02], [0.0, 6.43, 20.02], [0.0, 0.01, 22.06], [0.0, 3.57, 22.06], [-1.77, 2.87, 23.09], [1.77, 6.43, 23.09], [1.78, 5.72, 25.12], [-1.76, 3.59, 25.13], [0.02, 8.58, 26.11], [0.04, 6.42, 26.16], [3.54, 5.73, 28.25], [0.05, 3.56, 28.16], [-1.74, 2.96, 29.12], [1.78, 6.51, 29.37], [1.26, 6.3, 41.21], [-1.04, 6.3, 39.77], [0.19, 4.4, 38.36], [1.42, 6.3, 35.58], [-0.9, 6.31, 34.42], [0.44, 8.19, 32.93], [1.65, 6.29, 31.59], [1.26, 2.49, 41.21], [-1.04, 2.49, 39.77], [0.19, 0.58, 38.36], [1.43, 2.49, 35.72], [-0.83, 2.48, 34.41], [0.36, 4.44, 32.94], [-1.89, 8.26, 31.85], [-2.28, 4.39, 41.21], [2.5, 4.4, 39.77], [0.19, 8.21, 38.36], [-2.11, 4.38, 35.64], [-0.86, 10.1, 34.4], [-3.18, 6.29, 32.88], [-1.88, 4.36, 31.66]], "largest_force_eV_per_A": 0.011}, "notes_on_the_results": {"warnings": ["r²SCAN all but closes InN's gap, so its edges are less sure.", "The Fermi level has reached r²SCAN's own conduction band, whose carriers hold it back, so the barriers are less sure. The edges are read just behind the relaxed atoms.", "A negative barrier's size isn't reliable, since the edges were corrected after the charge had settled, and the k-mesh misses the band's extremum. It means that there is little or no barrier, and that the other is about the gap."]}, "run_times": ["structure search with the learned potential PET-MAD and D3 (85 atoms): 134 s on 16 vCPUs (AMD EPYC).", "r²SCAN+rVV10 potentials and edges of a bulk crystal in our DFT code (4 atoms): 4 s on 16 vCPUs (AMD EPYC).", "HSE06 band edges of a bulk crystal in our DFT code (4 atoms): 6 s on 16 vCPUs (AMD EPYC).", "r²SCAN+rVV10 relaxation of a slab in our DFT code, 5 runs (21 to 85 atoms): 34 to 360 s each on 16 vCPUs (AMD EPYC).", "r²SCAN+rVV10 single point of a slab in our DFT code, 5 runs (21 to 85 atoms): 34 to 265 s each on 16 vCPUs (AMD EPYC)."]}